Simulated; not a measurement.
{"reaction": "BCl(OCH3)2 + CH3OH → B(OCH3)3 + HCl", "what": "Protolysis in the gas: the CH3O of CH3OH takes the place of Cl on B, and that leaves with its H.", "about": "One reaction of two uncharged molecules in the gas. The first is a precursor for atomic layer or chemical vapour deposition, a fragment of one or the product of its earlier exchanges, and the other a co-reactant, etchant, by-product or radical that it may meet. Such reactions run where doses overlap, and are only analogues of those on a surface. The reaction was listed by rule, so the same pair may react faster in another way, and its molecules may never have been made. Each is taken as a monomer, though some, such as BH3 and many of Al's, dimerise. Formulas show which atoms are joined, and no multiple bonds.", "method": {"program": "PySCF 2.15.1, in Gaussian basis sets with density fitting. Elements beyond Kr have scalar-relativistic core potentials, and lighter ones no relativity.", "search": "The learned potential OrbMol-v2 searched each molecule's shapes, conformers and spins. It sought the path from random guesses with the bonds half made, and by drawing the free molecules together, and followed each saddle down on both sides. Isomers of one complex are taken to interconvert freely.", "structures": "The lowest few forms of each molecule and the lowest path's saddles were relaxed in ωB97X-D3(BJ), in def2-TZVP with def2-SVP on C and H. So were that path's intermediates, and the reactants' complex and the deepest one where the potential binds them by over 34 kJ/mol, in one whole spin. That functional also gave the harmonic vibrations (by finite differences), the dipoles, the Mayer bond orders and the Hirshfeld charges, whose free atoms are spherical, spin-restricted Hartree–Fock ones.", "energies": "Single points on those structures in def2-TZVPD, with no counterpoise correction. ωB97M-V is the main method, and each molecule has the spin that is lowest in it. Open shells are unrestricted, and so is a singlet saddle, pair's complex or molecule with a partly filled d shell, where ωB97X-D3(BJ) finds that lower. Those states were tested for stability only in that functional, from which the others start. The d⁰ molecules of Cr, Ru and Os were tested too, unless a doubt says otherwise, but are taken as open shells only where all four functionals prefer that by 8 kJ/mol or more, since exact exchange favours it. Other singlet molecules are restricted and untested. r²SCAN has no exact exchange, and usually puts barriers too low. Spin–orbit coupling is left out, but for the levels of free O, OH and halogen atoms, which are from separate first-order PBE0 runs in our DFT code.", "CCSD(T)": "On restricted Hartree–Fock orbitals with a frozen core, in def2-TZVPP, plus MP2's change on going to def2-QZVPP. It isn't extrapolated to a complete basis. Transition metals' outer s and p shells, and the d shells of Ga to Br and In to I, are correlated in these valence bases with no counterpoise correction, which overbinds their saddles and complexes (by up to 26 kJ/mol, or 39%, in a few tests in MP2).", "thermal_terms": "Ideal gases at 1 bar, of rigid rotors with unscaled harmonic vibrations, each in one conformer. The entropy of modes under about 100 cm⁻¹ is damped by Grimme's formula. All the methods share these terms.", "rates": "Transition-state theory from the free reactants over each saddle, with Eckart's tunnelling. That is in series with their meeting, as hard spheres 5 Å across, and with the products' parting, by detailed balance with such a meeting (or for a single product, with its falling apart at kT/h). They're forward rates, in the limit of high pressure, with any complex in a steady state. An error of 10 kJ/mol changes one eightfold at 300 °C. The shared entropies' error can be tenfold too, and isn't in the spread."}, "known_errors": ["Against measurements on small molecules, ωB97M-V missed three of our five marks. Its reaction enthalpies are off by 7 kJ/mol on average (8%) in 27 cases with no transition metal, which passed, and by 20 (24%) in 14 with one, which missed. Its 16 rates of abstraction are off threefold on average, which passed. Its 12 other rates are off twentyfold, and their changes between like cases by 106%, which missed. The worst are its only two of transition metals: Ti(NMe2)4 with NH3 is ten million times too slow, for no known reason, and Fe(CO)4 with H2, which changes spin, 20,000 times too fast. Its 20 activation energies are off by 7 kJ/mol (42%), which missed. In that order CCSD(T), which lacks that Ti case, is off by 6%, 16%, elevenfold, eightfold and 21%. Four more cases have no calculated rate. Nearly all the rates are of silanes and germanes, and none is of Mo, W, Ru, Rh or Ir, nor of an exchange between centres, a silylation, an addition to an oxo or a transfer of O.", "In 47 random cases with a rate, most of them small, a separate search from other random starts gave one over ten times higher in 1 (2%), by 300,000 times, and over ten times lower in 2.", "DFT refines only the potential's lowest saddle for a stage, unless that fails. "], "molecules": {"BCl(OCH3)2": {"spin": "singlet", "reacting_bonds": ["B–Cl 1.78 Å, order 1.20"], "charges_e": ["B +0.26"], "dipole_D": 2.46, "symmetry_number": 1}, "CH3OH": {"spin": "singlet", "reacting_bonds": ["H–O 0.96 Å, order 0.98"], "dipole_D": 1.78, "symmetry_number": 1}, "B(OCH3)3": {"spin": "singlet", "reacting_bonds": ["B–O 1.37 Å, order 1.31"], "charges_e": ["B +0.30"], "dipole_D": 0.0, "symmetry_number": 3}, "HCl": {"spin": "singlet", "reacting_bonds": ["H–Cl 1.28 Å, order 0.99"], "dipole_D": 1.26, "symmetry_number": 1}}, "reaction_enthalpy_at_298_K_kJ_mol": {"ωB97M-V": -44.7, "PW6B95-D3(BJ)": -43.1, "PBE0-D3(BJ)": -39.1, "r²SCAN-D4": -42.9, "CCSD(T)": -46.0, "range": "6.9 kJ/mol, 16% of their mean size", "signs": "agree"}, "of_which_zero_point_kJ_mol": -6.8, "reaction_entropy_at_298_K_J_mol_K": -32.3, "ωB97M-V_reaction_free_energy_at_1_bar_kJ_mol": {"100 °C": -32.4, "200 °C": -29.0, "300 °C": -25.7, "400 °C": -22.4}, "paths": [{"whole_spin": "singlet", "tries": 208, "path": "The lowest found. A lower one may exist.", "stages": [{"saddle_between": "the reactants' complex and the products' complex, by descents on the potential, whose saddle is like this one", "imaginary_mode_cm-1": "295i", "enthalpy_over_the_free_reactants_at_298_K_kJ_mol": {"ωB97M-V": 20.7, "PW6B95-D3(BJ)": 26.6, "PBE0-D3(BJ)": 21.1, "r²SCAN-D4": 14.5, "CCSD(T)": 25.5, "range": "12.1 kJ/mol, 56% of their mean size", "signs": "agree"}, "of_which_zero_point_kJ_mol": 3.2, "entropy_at_298_K_J_mol_K": -173.4, "parting": ["B–Cl 2.38 Å, order 0.51", "H–O 1.05 Å, order 0.69"], "forming": ["B–O 1.54 Å, order 0.81", "H–Cl 1.82 Å, order 0.32"], "charge_on_the_first_reactants_atoms_e": -0.28, "structure_Å": "C 0.00 0.00 0.00; H 0.14 0.98 -0.49; H 0.82 -0.67 -0.29; H -0.96 -0.43 -0.32; O -0.05 0.13 1.41; B 0.94 0.72 2.14; Cl 2.93 -0.43 1.53; O 0.92 0.81 3.49; C 0.35 -0.27 4.23; H -0.69 -0.45 3.93; H 0.94 -1.19 4.06; H 0.39 0.00 5.29; C 2.15 2.96 2.36; H 1.29 3.39 2.88; H 2.85 2.53 3.09; H 2.64 3.70 1.73; O 1.67 1.91 1.49; H 2.46 1.29 1.19"}]}], "rates": {"°C": [100, 200, 300, 400], "log10_rate_constant_cm3_per_molecule_and_s": {"ωB97M-V": [-18.4, -17.7, -17.1, -16.8], "PW6B95-D3(BJ)": [-19.2, -18.3, -17.7, -17.2], "PBE0-D3(BJ)": [-18.5, -17.7, -17.2, -16.8], "r²SCAN-D4": [-17.5, -17.0, -16.6, -16.3], "CCSD(T)": [-19.1, -18.2, -17.6, -17.1], "range": [1.7, 1.3, 1.1, 0.9]}, "ωB97M-V_log10_chance_per_collision": [-9.0, -8.4, -7.9, -7.5], "ωB97M-V_limited_at_300_°C_by": "a saddle", "ωB97M-V_tunnelling_factor_at_the_highest_saddle": [1.1, 1.0, 1.0, 1.0]}, "run_times": ["search over shapes, conformers and spins, with the learned potential OrbMol-v2, 4 runs (2 to 16 atoms): 10 to 51 s each on 4 vCPUs (AMD EPYC, Intel Xeon).", "ωB97X-D3(BJ) relaxations and vibrations, and single points in four functionals, in PySCF, 2 runs (12 to 16 atoms): 332 to 383 s each on 8 vCPUs (AMD EPYC).", "ωB97X-D3(BJ) relaxations and vibrations, and single points in four functionals, in PySCF, 2 runs (2 to 6 atoms): 8 to 31 s each on 4 vCPUs (AMD EPYC).", "search for a reaction's path, with the learned potential OrbMol-v2, 2 runs (18 atoms): 269 to 288 s each on 16 vCPUs (Intel Xeon).", "ωB97X-D3(BJ) saddle search and vibrations, and single points in four functionals, in PySCF (18 atoms): 919 s on 8 vCPUs (AMD EPYC).", "CCSD(T) in a triple-zeta basis, and MP2 in that and a quadruple-zeta one, in PySCF (18 atoms): 4,550 s on 32 vCPUs (Intel Xeon).", "CCSD(T) in a triple-zeta basis, and MP2 in that and a quadruple-zeta one, in PySCF, 2 runs (12 to 16 atoms): 531 to 1,690 s each on 16 vCPUs (AMD EPYC).", "CCSD(T) in a triple-zeta basis, and MP2 in that and a quadruple-zeta one, in PySCF, 2 runs (2 to 6 atoms): 4 to 21 s each on 4 vCPUs (AMD EPYC)."]}